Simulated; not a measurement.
{"formula": "Sc4Rh7Sn6", "space_group": "Im-3m", "property": "Bader charges", "method": {"name": "r²SCAN, with Bader's analysis of the density", "program": "our DFT code", "known_error": "In our tests on over 100 crystals, our DFT code's and VASP's mean charges of an element differed by 0.01 e in the median, and by about 0.3 e at most, in perchlorates, where our DFT code's match a calculation with all the electrons."}, "notes": ["A Bader charge is not an oxidation state: in a salt it's usually smaller, and in an alloy it also counts how the atoms share the space.", "Our own script averages the atoms' charges, and gives any maximum of the density on a bond between two like atoms of a non-metal or metalloid to those atoms.", "Electrons between the atoms, as in an electride, count as an atom's unless the density has a maximum there.", "The values leave out spin–orbit coupling."], "structure": {"cell": {"a": 8.527}, "sites": [["Sc", "8c", 0.25, 0.25, 0.25], ["Rh", "2a", 0, 0, 0], ["Rh", "12d", 0.25, 0, 0.5], ["Sn", "12e", 0.312, 0, 0]], "relaxed_in": "r²SCAN", "starting_structure": "a guess, made by putting other elements into another crystal's structure, and relaxing or resizing it with learned potentials"}, "values": {"mean_charges_e": {"Sc": 1.63, "Rh": -0.97, "Sn": 0.05}, "mean_basin_volumes_Å3": {"Sc": 11.3, "Rh": 20.3, "Sn": 20.5}}, "ground_state": {"method": "r²SCAN", "program": "our DFT code", "energy_above_hull_meV_per_atom": 69, "magnetic_order": "none"}, "run_times": {"this_property": ["Our DFT code, r²SCAN single point with Bader charges (17 atoms, 7×7×7 k-mesh): 26 s on 4 vCPUs (AMD EPYC)."]}}